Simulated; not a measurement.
{"property": "local vibrational modes of a defect", "host": "zinc-blende ZnSe", "formula": "ZnSe", "defect": "In on a site of Zn paired with N on a site of Se", "symbol": "In_Zn–N_Se", "charge": "0", "space_group_of_the_host": "F-43m", "series": ["Local modes of N on a site of Se paired with another defect, in zinc-blende ZnSe", "Local modes of In_Zn–N_Se in zinc-blende ZnSe, by charge", "Local modes of In_Zn–N_Se(0) across hosts"], "method": "Every value is calculated by DFT, and not measured, in the plane-wave PAW program VASP 6.6.1, and is in the meta-GGA r²SCAN unless it's under another method's name. The cell has 64 sites, on the lattice of r²SCAN in our DFT code, with a shifted 2×2×2 k-mesh, a cutoff of 500 eV and the PAW files In_d, N_GW_new, Se_GW and Zn_GW. Each run began with a rough one in PBEsol. The form and spin that it starts from were the lowest at this charge in HSE06, in a search of many sites, shapes and spins in our DFT code, on an earlier build, in which this charge is stable for some Fermi levels. That leaves out states whose carrier spreads into the host's bands. Such a search misses a lower form in about 4% of cases. r²SCAN relaxed that start, and moved the light atom (N#1) by ±0.02 Å along three axes. The other force constants began as the perfect supercell's in r²SCAN, with guessed springs for new bonds. Those that a local mode needs were then calculated, by further moves along it, until at least 95% of it lay along calculated moves. That analysis is by our own code. To compare methods, r²SCAN, the screened hybrid HSE06 and the GGAs PBEsol and RPBE were each set to relax the defect in a cell of 64 sites with one k-point, and to move it there along the highest of those modes, up to three (only the highest of a degenerate set), allowing for a small change in their shape. All keep that one lattice. Each method's own would change its values. There is no dispersion term, spin–orbit coupling, temperature or zero-point expansion of the lattice.", "lab_check": "For modes of heavier atoms, r²SCAN passed a check against 45 measured lines in semiconductors, with none in an oxide. It found no mode for one. Its harmonic values of the rest were 2.0% off on average and 9% at worst, and its changes between defects in one host were 8% off, with the right sign in 269 of the 270 that were over 3%. HSE06 was about 2% off, and PBEsol and RPBE 3 to 4% too low. Over both H and heavier atoms, 45 isotope shifts were 4.6% off. Most of the measured lines were read in abstracts, reviews and tables, and no mode in a gap of the host's bands was among them.", "known_error": "No larger cell was tried in this host. In silicon, a cell of this size with this k-mesh mostly gave wavenumbers up to 3% lower than one of 216 sites, and another structure for H beside Pt or Ag. Harder PAW files at 950 eV changed 115 defects' modes by 0.5% on average and 7% at most. Moving every atom changed three defects' by at most 0.2%. A mode near a band's edge can count as local in one cell and not in another, and one can be missed if it's weakly localised, above all in a gap, or if it lies mostly on a displaced neighbour. Under 1,000 cm⁻¹ HSE06's values, which come from its forces, are now and then rough. ", "definitions": "A local mode here lies outside the perfect crystal's phonon bands (over 1% above their top, or in a gap and 2.5% clear of them), and has at least 30% of its kinetic energy on the light atoms and their neighbours. The defect's other atoms may have modes of their own, which are given apart, and only where they were calculated and lie over 2% above the bands. The point group is that of the atoms within about 3 Å of the defect, to 0.05 Å. Modes that it makes degenerate are given as one, at their mean, since the cell's shape and its k-points can split them, and can lower the point group too. Wavenumbers are harmonic unless they're called anharmonic, and are for each element's commonest isotope. Whether a mode shows in infrared absorption or Raman scattering isn't calculated. A light atom's force constants and own wavenumbers are with every other atom held, along its three principal axes, and aren't lines of a spectrum. Its quartiles are those of the wavenumbers among which its kinetic energy along that axis is shared once all atoms move. Inside the host's bands these are rough, since they rest mostly on the perfect crystal's force constants, and are no sharp lines. A small v is a vacancy.", "structure_in_r²SCAN": {"shape": "One In lies 0.40 Å from a 4-fold site of Zn, with 1 N at 2.13 Å, 3 Se at 2.65 Å and 3 Zn at 3.35 to 3.36 Å. One N lies on a 4-fold site of Se, with 3 Zn at 2.00 Å and 1 In at 2.13 Å. Those two atoms are 2.13 Å apart.", "point_group": "C3v", "atoms_Å": {"N#1": "0.000 0.000 0.000", "Zn#2": "-1.143 -1.143 -1.171", "Zn#3": "1.171 -1.144 1.144", "Zn#4": "-1.143 1.171 1.144", "In#5": "1.228 1.229 -1.229"}, "largest_force_left_eV/Å": 0.008}, "electrons_in_r²SCAN": {"net_spin_μB": 0, "least_gap_within_one_spin_at_the_k_point_eV": 2.48, "energies_of_other_net_spins_above_it_unrelaxed_with_64_sites_and_one_k_point_eV": {"2 μB": 2.48}}, "top_of_the_host's_phonon_bands_in_r²SCAN": "248 cm⁻¹, from the force constants of a perfect cell of 216 sites. Those lack the long-range field of the longest longitudinal optical waves, which may lie higher, or in a gap. Without that field a gap among the optical bands can also close, and a mode in it then isn't listed.", "local_modes": [{"r²SCAN_wavenumber_cm⁻¹": 544, "degeneracy": 1, "lies": "119% above the host's phonon bands", "motion": "It mainly stretches In#5–N#1.", "shares_of_its_kinetic_energy": {"N#1": 0.94, "In#5": 0.04}, "moves_for_a_longest_of_1": {"N#1": "-0.58 -0.57 0.58", "In#5": "0.04 0.04 -0.04"}, "changes_of_bonds_with_those_moves": {"N#1–Zn#2": -0.35, "N#1–Zn#4": -0.36, "N#1–Zn#3": -0.35, "N#1–In#5": 1.07}, "direction_of_N#1's_move": "0° from a ⟨111⟩ direction", "isotopes_in_r²SCAN": [{"change": "¹⁵N in place of ¹⁴N at N#1", "wavenumber_cm⁻¹": 527, "shift_cm⁻¹": -17.3}], "by_method_with_64_sites_and_one_k_point_cm⁻¹": {"r²SCAN": 541, "HSE06": 556, "PBEsol": 519, "RPBE": 523}, "methods'_range_as_%_of_their_mean": 6.9}, {"r²SCAN_wavenumber_cm⁻¹": 513, "degeneracy": 2, "split_in_this_cell_into_cm⁻¹": [514, 513], "lies": "107% above the host's phonon bands", "shares_of_its_kinetic_energy": {"N#1": 0.93, "Zn#2": 0.02, "Zn#3": 0.02, "Zn#4": 0.02}, "isotopes_in_r²SCAN": [{"change": "¹⁵N in place of ¹⁴N at N#1", "wavenumber_cm⁻¹": 497, "shift_cm⁻¹": -16.0}], "by_method_with_64_sites_and_one_k_point_cm⁻¹": {"r²SCAN": 516, "HSE06": 525, "PBEsol": 507, "RPBE": 510}, "methods'_range_as_%_of_their_mean": 3.5}], "light_atoms_in_r²SCAN": [{"atom": "N#1", "neighbours_Å": {"Zn#2": 1.996, "Zn#4": 1.997, "Zn#3": 1.997, "In#5": 2.128}, "principal_axes": [{"axis": "-0.58 -0.58 0.58", "force_constant_eV/Å²": 14.4, "own_wavenumber_cm⁻¹": 528, "quartiles_cm⁻¹": [540, 540, 540]}, {"axis": "0.20 0.58 0.79", "force_constant_eV/Å²": 12.6, "own_wavenumber_cm⁻¹": 495, "quartiles_cm⁻¹": [510, 510, 510]}, {"axis": "-0.79 0.57 -0.22", "force_constant_eV/Å²": 12.6, "own_wavenumber_cm⁻¹": 495, "quartiles_cm⁻¹": [510, 510, 510]}]}], "bonds_by_method_with_64_sites_and_one_k_point_Å": {"mean from N#1 to Zn#2, Zn#4 and Zn#3": {"r²SCAN": 1.997, "HSE06": 1.998, "PBEsol": 1.993, "RPBE": 2.003}}, "host_crystal": {"primitive_cell_Å": ["2.8333 -2.8333 0.0000", "-2.8333 0.0000 -2.8333", "2.8333 2.8333 0.0000"], "supercell_matrices": {"64 sites": [[-2, 0, 2], [-2, 0, -2], [-2, -4, -2]]}}, "run_times": ["r²SCAN relaxation, force constants and local modes, in VASP, in the small cell, on a 2×2×2 k-mesh (64 atoms): 3,139 s on 32 vCPUs (Intel Xeon).", "r²SCAN relaxation and displacements, in VASP, in the small cell (64 atoms): 1,596 s on 16 vCPUs (AMD EPYC).", "HSE06 relaxation and displacements, in VASP, in the small cell (64 atoms): 2,101 s on 32 vCPUs (AMD EPYC).", "PBEsol relaxation and displacements, in VASP, in the small cell (64 atoms): 561 s on 16 vCPUs (Intel Xeon).", "RPBE relaxation and displacements, in VASP, in the small cell (64 atoms): 796 s on 16 vCPUs (AMD EPYC).", "r²SCAN single point at another spin, in VASP, in the small cell (64 atoms): 184 s on 32 vCPUs (AMD EPYC)."]}